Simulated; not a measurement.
{"material": "I4₁/a SrWO₄(112) on P-3m1 La₂O₃(0001)", "family": "junctions of semiconductors and insulators", "design": {"substrate": "La2O3", "film": "SrWO4", "fit": 1}, "method": "One abrupt interface between two stoichiometric slabs in vacuum, at 0 K, with the film strained to the substrate. Indices are on the axes of each space group's standard setting. Each crystal was relaxed beforehand in r²SCAN+rVV10 in VASP. The learned potential PET-MAD ranked its faces and endings, and with D3 chose the arrangement, and but for magnetic metals and some other magnets set the film's thinning and inner displacements and each slab's far face, which DFT holds as they are. r²SCAN+rVV10 in our DFT code (PAW, 480 eV, dipole correction) relaxed up to 6 Å on each side of the interface, and the same atoms of each slab alone, for up to three pairs of endings. The values are those of the pair with the highest work of separation less the cost of its two cuts, which is the potential's less what the bare slabs gain in DFT. Band edges are those of the unstrained bulk crystals in HSE06, plus any spin–orbit shift from r²SCAN in VASP, lined up by the atoms' potentials in each slab's middle, and followed to the interface along any field there.", "check_against_measurements": {"summary": "The valence offsets were compared with published measurements on 103 pairs, whatever face was measured, and the conduction offsets on 40, many of them derived from measured gaps. They were 0.91 and 0.93 eV off (root mean square). Half of the valence offsets were within 0.38 eV, but 19 missed by over 1 eV, and the worst by 3.9 eV. Sorted afterwards, those with a face that is said to be made neutral by a partly filled plane, or with a warning of a field, did no better than predicting no change, and those with a gap of over 6 eV were about 1.2 eV off. The work and the dipole are unchecked. About a fifth of the library was added after this comparison: most of its magnets, ordered alloys and semimetals, every crystal of over 24 atoms, and those with Pr, Nd or a noble gas.", "properties": {"valence offset": {"bar": "missed, with a mean error in a change of 0.92 eV, against a bar of 0.35 and 1.76 for predicting no change", "least_change_taken_as_resolved": "0.95 eV"}, "conduction offset": {"bar": "missed, with a mean error in a change of 0.70 eV, against a bar of 0.35 and 1.42 for predicting no change", "least_change_taken_as_resolved": "0.95 eV"}}}, "known_limit": "Our DFT code often warns that a k-mesh, which is shifted off Γ, lacks the crystal's symmetry. For 107 bulk crystals with that warning, the HSE06 gaps were within 0.1 eV of VASP's. Its effect on the slabs is untested.", "warnings": ["Nothing tests how far the two crystals would react in time, or whether this interface could be grown. Other faces, endings or oxygen contents can give very different values."], "caution": "Some of these results are doubtful; see the notes after them.", "substrate": {"formula": "La2O3", "space_group": "P-3m1", "lattice_lengths_A": [3.924, 3.924, 6.077], "face": "(0001)", "cells_in_the_ending": 1, "outer_planes_before_relaxing": "O, La at 0.7 Å, O at 2.1 Å", "on_the_relaxed_bare_face": "each element's outermost atom lies at a depth of 0.0 Å for O and 0.6 Å for La", "hse06_gap_eV": 5.27, "r2scan_rvv10_gap_without_spin_orbit_coupling_eV": 4.18, "spin_orbit_coupling_included": true, "bare_ionisation_energy_eV": 6.37, "bare_electron_affinity_eV": 1.09}, "film": {"formula": "SrWO4", "space_group": "I4_1/a", "lattice_lengths_A": [5.406, 5.406, 11.843], "face": "(112)", "cells_in_the_ending": 1, "outer_planes_before_relaxing": "O, O₂ at 1.0 Å, Sr₂W₂O at 1.7 Å, O at 2.0 Å (the cut goes through a plane of O₂, and leaves it partly filled, with O)", "on_the_relaxed_bare_face": "each element's outermost atom lies at a depth of 0.0 Å for O, 1.7 Å for W and 1.7 Å for Sr", "note": "The lattice lengths are the unstrained crystal's, and the bare levels the strained film's.", "hse06_gap_eV": 5.95, "r2scan_rvv10_gap_without_spin_orbit_coupling_eV": 4.91, "spin_orbit_coupling_included": true, "bare_ionisation_energy_eV": 8.37, "bare_electron_affinity_eV": 2.42}, "fit": "1 cell of SrWO₄(112) on 4 of La₂O₃(0001), with [11-1] along [1-100], in 53.3 Å² and 132 atoms; the film is strained by +2.6% and −3.6% in the plane and +0.9% along its normal", "values": {"valence_offset_eV": -1.27, "conduction_offset_eV": -0.6, "work_of_separation_J_per_m2": 1.18, "shortest_distance_across_A": 2.16, "interface_dipole_eV": 0.73, "alignment": "staggered (type II), with the lower conduction edge in SrWO₄ and the higher valence edge in La₂O₃"}, "standard_errors": {}, "definitions": {"valence_offset_eV": "The film's valence edge less the substrate's.", "conduction_offset_eV": "The film's conduction edge less the substrate's.", "work_of_separation_J_per_m2": "The energy to part the interface into two relaxed slabs, with the film still strained.", "shortest_distance_across_A": "The shortest distance between an atom of the substrate and one of the film.", "interface_dipole_eV": "How far joining raises the film's levels against the substrate's, from where a common vacuum level puts them."}, "search": ["the learned potential PET-MAD, with D3's dispersion, relaxed 32 placings, and has a work of separation of 1.29 J/m² for this one", "La₂O₃ ends, before relaxing and in one cell of its face, in O, La at 0.7 Å, O at 2.1 Å", "SrWO₄ ends, before relaxing and in one cell of its face, in O, O₂ at 1.0 Å, Sr₂W₂O at 1.7 Å, O at 2.0 Å (the cut goes through a plane of O₂, and leaves it partly filled, with O)"], "other_endings": [], "bonding": "shortest distance across 2.16 Å (W–O, the film's atom first); contacts within 1.17 times their covalent radii and 0.7 Å of both atoms' shortest: W–O 1.9 per nm² at 2.16 Å, Sr–O 3.7 per nm² at 2.47–2.50 Å, O–La 11.2 per nm² at 2.58–2.96 Å", "structure": {"cell_A": [[0.0, 6.797, 0.0], [-7.848, 0.0, 0.0], [0.0, 0.0, 50.4]], "symbols": "O La O La O O La O La O O La O La O O La O La O O La O La O O La O La O O La O La O O La O La O O La O La O O La O La O O La O La O O La O La O O O O O Sr Sr W W O O O O O O O O Sr Sr W W O O O O O O O O Sr Sr W W O O O O O O O O Sr Sr W W O O O O O O O O Sr Sr W W O O O O O O O O Sr Sr W W O O O O", "substrate_atoms": 60, "positions_from_the_learned_potential_A": [[-3.93, 2.26, 6.67], [-1.96, 1.13, 7.3], [-3.92, 0.01, 8.83], [-3.93, 2.26, 10.33], [-1.96, 1.13, 11.0], [-3.92, 2.27, 12.77], [-1.96, 1.13, 13.42], [-3.92, 0.0, 14.91], [-3.92, 2.27, 16.41], [-1.96, 1.13, 17.06], [-3.93, 2.3, 18.81], [-1.98, 1.18, 19.52], [-3.8, 0.56, 21.11], [-3.81, 2.31, 22.63], [-1.88, 0.99, 23.48], [-5.89, 5.66, 6.67], [-3.93, 4.53, 7.3], [-5.88, 3.4, 8.83], [-5.89, 5.66, 10.33], [-3.92, 4.53, 11.0], [-5.89, 5.66, 12.77], [-3.92, 4.53, 13.42], [-5.89, 3.4, 14.91], [-5.89, 5.66, 16.41], [-3.92, 4.53, 17.06], [-5.89, 5.67, 18.91], [-3.95, 4.53, 19.52], [-6.28, 3.16, 21.05], [-5.94, 5.7, 22.69], [-4.01, 4.62, 21.83], [-0.0, 2.26, 6.67], [-5.89, 1.13, 7.3], [-7.85, 0.01, 8.83], [-0.0, 2.26, 10.33], [-5.88, 1.13, 11.0], [-0.0, 2.27, 12.77], [-5.89, 1.13, 13.42], [0.0, 0.0, 14.91], [-0.0, 2.27, 16.41], [-5.89, 1.13, 17.06], [-7.84, 2.22, 18.77], [-5.88, 1.17, 19.55], [-7.77, 6.65, 21.27], [-7.83, 2.3, 22.66], [-5.8, 1.18, 23.35], [-1.96, 5.66, 6.67], [-0.0, 4.53, 7.3], [-1.96, 3.4, 8.83], [-1.96, 5.66, 10.33], [-7.85, 4.53, 11.0], [-1.96, 5.66, 12.77], [-0.0, 4.53, 13.42], [-1.96, 3.4, 14.91], [-1.96, 5.66, 16.41], [-0.0, 4.53, 17.06], [-1.96, 5.66, 18.97], [-7.83, 4.44, 19.55], [-1.65, 3.18, 21.14], [-1.94, 5.69, 22.46], [-0.08, 4.58, 23.53], [-1.8, 4.08, 43.73], [-1.5, 0.28, 42.81], [-7.49, 2.48, 42.63], [-6.34, 6.73, 42.44], [-6.07, 4.34, 41.91], [-3.86, 0.81, 41.98], [-2.04, 4.32, 42.05], [-7.85, 0.86, 42.05], [-3.61, 5.22, 41.88], [-2.42, 2.71, 41.34], [-0.53, 4.96, 41.23], [-5.45, 2.25, 40.58], [-0.27, 0.93, 40.26], [-5.42, 5.06, 39.61], [-3.57, 0.46, 39.49], [-2.48, 4.71, 39.06], [-1.91, 2.28, 38.85], [-0.03, 5.69, 38.8], [-5.83, 2.29, 38.83], [-3.96, 5.67, 38.79], [-7.31, 3.25, 38.6], [-6.17, 0.68, 38.14], [-4.4, 2.91, 37.96], [-1.58, 0.25, 37.35], [-4.24, 5.74, 37.03], [-1.42, 3.09, 36.43], [-7.51, 5.28, 36.25], [-6.35, 2.71, 35.81], [-5.85, 0.3, 35.58], [-3.9, 3.7, 35.56], [-1.92, 0.31, 35.59], [-7.83, 3.68, 35.55], [-3.4, 1.29, 35.33], [-2.24, 5.51, 34.89], [-0.48, 0.91, 34.72], [-5.5, 5.05, 34.11], [-0.32, 3.74, 33.79], [-5.34, 1.09, 33.19], [-3.58, 3.29, 33.01], [-2.42, 0.71, 32.57], [-1.92, 5.09, 32.34], [-7.82, 1.7, 32.32], [-5.84, 5.11, 32.35], [-3.9, 1.68, 32.31], [-7.32, 6.08, 32.09], [-6.16, 3.51, 31.65], [-4.4, 5.71, 31.48], [-1.58, 3.05, 30.87], [-4.24, 1.74, 30.55], [-1.41, 5.82, 29.92], [-7.43, 1.26, 29.75], [-6.31, 5.52, 29.28], [-5.78, 3.07, 29.1], [-3.91, 6.52, 29.1], [-1.85, 3.13, 29.12], [-7.81, 6.46, 29.08], [-3.34, 4.08, 28.78], [-2.21, 1.51, 28.47], [-0.35, 3.7, 28.34], [-5.51, 1.11, 27.33], [-0.31, 6.52, 27.32], [-5.24, 3.92, 26.74], [-3.3, 6.06, 26.67], [-2.12, 3.54, 26.25], [-1.84, 1.14, 25.94], [-7.58, 4.47, 26.0], [-5.73, 1.15, 25.56], [-3.67, 4.44, 26.05], [-7.3, 2.06, 25.38], [-5.96, 6.2, 25.21], [-4.13, 1.96, 25.16], [-3.75, 4.7, 24.3]], "relaxed_positions_A": [[-3.93, 2.26, 6.67], [-1.96, 1.13, 7.3], [-3.92, 0.01, 8.83], [-3.93, 2.26, 10.33], [-1.96, 1.13, 11.0], [-3.92, 2.27, 12.77], [-1.96, 1.13, 13.42], [-3.92, 0.0, 14.91], [-3.92, 2.27, 16.41], [-1.96, 1.13, 17.06], [-3.93, 2.3, 18.83], [-1.98, 1.18, 19.52], [-3.82, 0.52, 21.13], [-3.8, 2.31, 22.62], [-1.89, 0.99, 23.46], [-5.89, 5.66, 6.67], [-3.93, 4.53, 7.3], [-5.88, 3.4, 8.83], [-5.89, 5.66, 10.33], [-3.92, 4.53, 11.0], [-5.89, 5.66, 12.77], [-3.92, 4.53, 13.42], [-5.89, 3.4, 14.91], [-5.89, 5.66, 16.41], [-3.92, 4.53, 17.06], [-5.88, 5.67, 18.93], [-3.94, 4.53, 19.53], [-6.26, 3.19, 21.07], [-5.92, 5.7, 22.67], [-4.01, 4.61, 21.85], [-0.0, 2.26, 6.67], [-5.89, 1.13, 7.3], [-7.85, 0.01, 8.83], [-0.0, 2.26, 10.33], [-5.88, 1.13, 11.0], [0.0, 2.27, 12.77], [-5.89, 1.13, 13.42], [0.0, 0.0, 14.91], [0.0, 2.27, 16.41], [-5.89, 1.13, 17.06], [-7.84, 2.22, 18.79], [-5.88, 1.17, 19.55], [-7.76, 6.7, 21.27], [-7.83, 2.29, 22.66], [-5.79, 1.18, 23.38], [-1.96, 5.66, 6.67], [-0.0, 4.53, 7.3], [-1.96, 3.4, 8.83], [-1.96, 5.66, 10.33], [-7.85, 4.53, 11.0], [-1.96, 5.66, 12.77], [0.0, 4.53, 13.42], [-1.96, 3.4, 14.91], [-1.96, 5.66, 16.41], [0.0, 4.53, 17.06], [-1.96, 5.66, 19.01], [-7.82, 4.44, 19.55], [-1.67, 3.18, 21.15], [-1.94, 5.69, 22.44], [-0.06, 4.58, 23.5], [-1.82, 4.07, 43.71], [-1.51, 0.27, 42.79], [-7.5, 2.47, 42.61], [-6.35, 6.72, 42.42], [-6.08, 4.34, 41.89], [-3.88, 0.8, 41.96], [-2.05, 4.31, 42.03], [-7.86, 0.85, 42.02], [-3.62, 5.21, 41.85], [-2.43, 2.7, 41.32], [-0.55, 4.96, 41.21], [-5.46, 2.25, 40.56], [-0.28, 0.92, 40.24], [-5.44, 5.05, 39.58], [-3.59, 0.46, 39.47], [-2.49, 4.7, 39.04], [-1.93, 2.28, 38.82], [-0.04, 5.68, 38.78], [-5.84, 2.28, 38.81], [-3.97, 5.66, 38.76], [-7.33, 3.24, 38.57], [-6.18, 0.67, 38.12], [-4.42, 2.91, 37.94], [-1.59, 0.24, 37.33], [-4.25, 5.74, 37.01], [-1.43, 3.08, 36.4], [-7.52, 5.28, 36.22], [-6.36, 2.7, 35.79], [-5.86, 0.29, 35.55], [-3.91, 3.69, 35.54], [-1.93, 0.3, 35.57], [-7.84, 3.67, 35.53], [-3.41, 1.28, 35.31], [-2.25, 5.5, 34.86], [-0.49, 0.91, 34.7], [-5.51, 5.04, 34.09], [-0.33, 3.74, 33.77], [-5.35, 1.08, 33.16], [-3.59, 3.28, 32.98], [-2.43, 0.71, 32.55], [-1.93, 5.09, 32.31], [-7.83, 1.69, 32.3], [-5.85, 5.1, 32.33], [-3.91, 1.67, 32.29], [-7.33, 6.08, 32.07], [-6.17, 3.5, 31.62], [-4.42, 5.7, 31.46], [-1.59, 3.04, 30.85], [-4.25, 1.74, 30.53], [-1.43, 5.82, 29.92], [-7.44, 1.26, 29.74], [-6.32, 5.51, 29.3], [-5.8, 3.06, 29.05], [-3.93, 6.52, 29.05], [-1.86, 3.14, 29.09], [-7.82, 6.45, 29.07], [-3.36, 4.08, 28.8], [-2.2, 1.51, 28.47], [-0.34, 3.73, 28.34], [-5.5, 1.1, 27.33], [-0.3, 6.52, 27.32], [-5.26, 3.93, 26.74], [-3.28, 6.04, 26.66], [-2.14, 3.51, 26.35], [-1.85, 1.14, 25.93], [-7.59, 4.47, 25.98], [-5.73, 1.15, 25.54], [-3.67, 4.42, 26.05], [-7.3, 2.05, 25.39], [-5.92, 6.18, 25.21], [-4.14, 2.0, 25.17], [-3.67, 4.68, 24.3]], "largest_force_eV_per_A": 0.044}, "notes_on_the_results": {"warnings": ["SrWO₄'s bare levels, and so the dipole, are those of its partly filled plane, and may be far from a real surface's. So may the line-up, where the crystals hardly bond.", "The joined cell has rearranged, moving an atom of O in La₂O₃ by 1.3 Å, and another search could end elsewhere."]}, "run_times": ["structure search with the learned potential PET-MAD and D3 (132 atoms): 303 s on 16 vCPUs (AMD EPYC).", "r²SCAN+rVV10 potentials and edges of a bulk crystal in our DFT code, 2 runs (5 to 12 atoms): 6 s each on 16 vCPUs (AMD EPYC).", "HSE06 band edges of a bulk crystal in our DFT code, 2 runs (5 to 12 atoms): 7 to 15 s each on 16 vCPUs (AMD EPYC, Intel Xeon).", "r²SCAN+rVV10 relaxation of a slab in our DFT code, 3 runs (60 to 132 atoms): 39 to 470 s each on 16 vCPUs (AMD EPYC, Intel Xeon).", "r²SCAN+rVV10 single point of a slab in our DFT code, 3 runs (60 to 132 atoms): 20 to 197 s each on 16 vCPUs (AMD EPYC, Intel Xeon)."]}